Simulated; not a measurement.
{"subject": "a clean grain boundary", "material": "TiSi2 (C54)", "boundary": "(122) twin boundary", "method": "Plane-wave PAW DFT in our DFT code, at 0 K, without vibrations or spin–orbit coupling. The cell is a periodic bicrystal of 120 atoms, with two equivalent boundaries about 13 Å apart. r²SCAN relaxed its atoms (to 0.01 eV/Å, from a shaken start in place of the program's test for saddles) and its third vector, with the other two held at r²SCAN's bulk lattice. The boundary's energy is the bicrystal's excess over the perfect crystal, on the same k-points in the plane. The work of separation is the energy to part one boundary into two faces in the same repeat, so it has no plastic work and no larger reconstruction. The faces are as the cut leaves them, and may keep part of the boundary. They may also be rough, or rebuild within that repeat as they relax. r²SCAN relaxed the faces on a coarser mesh, and their energy is on the bicrystal's. The values in PBEsol and RPBE are single points on r²SCAN's structures, scaled evenly to each method's own bulk volume. The bicrystal's mesh has 52 k-points, a Gaussian smearing of 0.15 eV is extrapolated to none, and the smooth cutoff's middle is 450 eV in r²SCAN, 450 eV in PBEsol and 450 eV in RPBE. The search for lower electronic states was on for these energies.", "search": "Potentials only proposed the structures. 2,923 trials, many with annealing, varied the grains' slide and the boundary's number of atoms, in repeats of up to 2 coincidence cells, at the crystal's own composition. Most ran on the learned potential NEP89, and the learned potential PET-MAD ranked the best. The first two searches, which were independent, ended on the same energy. r²SCAN relaxed 6 candidates, and this is the lowest that ended soundly, or the simplest within 0.003 J/m² plus 0.7% of it. The cut is the weakest that the potential found in 830 trials, in the boundary's own repeat and a larger one. It tried flat and wavy cuts, and others from annealing which side each atom goes to, on a fitted count of broken bonds.", "lab_check": "Our energies of conducting compounds' boundaries have no lab check, as we found no usable measurement.", "our_tests": "These are of samples from all our crystals. Of 62 boundaries searched again, about three times as long and from other seeds, 4 fell by 3 to 5% in energy and no other by over 1%. In 30, grains 1.7 times as thick changed the energy by 1.3% on average (at most 6.5%), and the excess volume by 0.03 Å (10% of its mean). Relaxing 13 again, with no symmetry and the program's own tolerances and test for saddles, left 12 within 0.5%, while one grain of the other transformed. On six, VASP's r²SCAN was within 3% of our DFT code's in the work of separation, and in the energy within 4%, or 0.003 J/m² for a twin of 0.02.", "doubts": ["Its work of separation is an upper bound, as a larger repeat or a further search may find a weaker cut."], "geometry": {"relation": "The upper grain is the lower one turned by 180° about the boundary's normal.", "disorientation_deg": 105, "lower_grain's_directions": {"x": "[01-1]"}, "r²SCAN_lattice_constants_A": [4.779, 8.228, 8.521], "space_group": "Fddd", "in_series": ["twins by 180° about the boundary's normal"]}, "boundary_energy_J_m2": {"r²SCAN": 1.357, "PBEsol": 1.411, "RPBE": 1.244}, "work_of_separation_J_m2": {"r²SCAN": 2.55, "PBEsol": 2.98, "RPBE": 2.17}, "agreement": "The methods agree on the sign of the boundary's energy, and span 12% of r²SCAN's value. The methods agree on the sign of the work of separation, and span 32% of r²SCAN's value.", "r²SCAN_plain_faces": {"about": "r²SCAN relaxed the perfect crystal's slab, 14 Å thick or more and in its smallest repeat, at the flat cut on this plane that the potential found weakest. Where the grains' planes differ, it's the mean of their two slabs. They weren't rebuilt, and here lie well above the faces that the boundary's own cut leaves. The work to those faces is the work of that cleaving less the boundary's energy.", "work_of_cleaving_the_perfect_crystal_J_m2": 4.19, "work_of_separation_to_those_faces_J_m2": 2.83}, "r²SCAN_form": {"about": "A bond joins unlike atoms within 3.47 Å, so any between like atoms go uncounted. An atom is disturbed if its nearest shells, of twelve or more atoms, lie, as a root mean square, over a tenth of the shortest bond from their places in either grain. A hole's radius is the distance from its middle to the nearest nucleus. Counts are for one boundary.", "excess_volume_A3_per_A2": 0.14, "repeat_in_coincidence_cells": 1, "repeat's_area_A2": 66.6, "the_boundary's_plane_is": "no mirror or glide plane", "disturbed_atoms_per_nm2": 36.0, "net_bonds_missing_per_nm2": 3.0, "bonds_cut_in_separation_per_nm2": 30.0, "shortest_distances_A": {"bicrystal": {"Si–Si": 2.31, "Si–Ti": 2.45, "Ti–Ti": 2.91}, "bulk": {"Si–Si": 2.52, "Si–Ti": 2.55, "Ti–Ti": 3.19}}, "roomiest_hole's_radius_A": {"bicrystal": 2.18, "bulk": 1.74}}, "r²SCAN_sites": {"about": "The 12 most disturbed of the boundary's unlike sites, and then the bulk's.", "columns": ["element", "height_over_the_boundary_A", "in_each_repeat", "bonds", "shortest_bond_A", "mean_bond_A", "voronoi_volume_A3", "bader_charge_e"], "rows": [["Si", 0.2, 1, 4, 2.49, 2.73, 14.5, -0.46], ["Si", 0.19, 1, 5, 2.48, 2.55, 12.7, -0.85], ["Si", -0.84, 1, 5, 2.51, 2.71, 14.2, -0.7], ["Si", 1.38, 1, 5, 2.45, 2.9, 14.4, -0.58], ["Si", -1.32, 1, 5, 2.52, 2.61, 14.0, -0.74], ["Si", -1.16, 1, 4, 2.51, 2.57, 12.7, -0.6], ["Ti", -0.41, 1, 9, 2.48, 2.7, 15.5, 1.23], ["Ti", -1.23, 1, 9, 2.48, 2.61, 13.9, 1.16], ["Si", 1.98, 1, 5, 2.52, 2.62, 14.4, -0.75], ["Si", 1.5, 1, 4, 2.56, 2.72, 14.1, -0.48], ["Si", -1.33, 1, 5, 2.63, 2.77, 14.2, -0.55], ["Ti", -1.37, 1, 11, 2.54, 2.86, 16.1, 1.28], ["Ti", "bulk", null, 10, 2.55, 2.67, 14.0, 1.25], ["Si", "bulk", null, 5, 2.55, 2.67, 13.9, -0.62]]}, "r²SCAN_other_forms": [{"repeat_in_coincidence_cells": 2, "boundary_energy_J_m2": 1.418, "excess_volume_A3_per_A2": 0.17}, {"repeat_in_coincidence_cells": 1, "boundary_energy_J_m2": 1.422, "excess_volume_A3_per_A2": 0.22}], "r²SCAN_structure": {"about": "The relaxed bicrystal, in Cartesian Å. One boundary lies at z = 12.72, and the other at about 0.", "cell": [[5.923, 0.0, 0.0], [-0.208, 11.242, 0.0], [0.0, 0.0, 25.435]], "atoms": ["Si 4.36 1.29 0.19", "Si 3.60 5.80 0.20", "Ti 2.92 10.24 0.34", "Si 2.04 7.68 0.48", "Si 1.08 0.58 0.77", "Ti -0.02 9.28 0.95", "Si 1.13 5.28 1.38", "Si 5.19 6.89 1.50", "Ti 0.10 2.74 1.64", "Si 3.95 4.13 1.98", "Si 5.05 0.03 2.17", "Ti 3.04 1.64 2.32", "Si 3.83 8.78 2.40", "Si 1.93 10.34 2.72", "Ti 2.99 6.31 2.91", "Si 0.96 7.82 3.08", "Si 1.98 3.74 3.34", "Ti -0.06 5.27 3.52", "Si 1.00 1.14 3.72", "Si 4.98 2.72 3.99", "Ti -0.13 9.85 4.16", "Si 3.96 0.14 4.37", "Si 4.90 7.34 4.60", "Ti 2.85 8.83 4.78", "Si 3.88 4.76 5.02", "Si 1.90 6.28 5.23", "Ti 2.94 2.22 5.43", "Si 0.90 3.73 5.63", "Si 1.80 10.91 5.84", "Ti -0.02 1.20 6.05", "Si 0.80 8.32 6.22", "Si 4.77 9.90 6.48", "Ti 5.81 5.78 6.71", "Si 3.77 7.29 6.86", "Si 4.89 3.27 7.18", "Ti 2.82 4.77 7.34", "Si 3.86 0.69 7.47", "Si 1.93 2.26 7.77", "Ti 2.73 9.37 7.88", "Si 0.73 10.93 8.08", "Si 1.79 6.83 8.36", "Ti 5.69 8.36 8.54", "Si 0.79 4.26 8.87", "Si 4.76 5.80 9.03", "Ti 5.82 1.74 9.19", "Si 3.74 3.24 9.47", "Si 4.68 10.49 9.49", "Ti 2.81 0.73 9.80", "Si 3.59 7.87 9.92", "Si 1.62 9.46 10.14", "Ti 2.77 5.32 10.52", "Si 0.80 6.87 10.66", "Si 1.84 2.73 11.23", "Ti 5.74 4.31 11.35", "Si 0.75 0.37 11.39", "Si 4.62 1.83 11.40", "Ti 5.51 8.95 11.48", "Si 3.40 10.31 11.56", "Si 4.71 6.57 11.88", "Ti 2.63 7.91 12.31", "Si 1.36 9.96 12.91", "Si 2.11 5.44 12.91", "Ti 2.79 1.00 13.06", "Si 3.68 3.56 13.20", "Si 4.63 10.66 13.49", "Ti 5.73 1.96 13.67", "Si 4.59 5.96 14.10", "Si 0.52 4.36 14.21", "Ti 5.62 8.50 14.36", "Si 1.77 7.11 14.69", "Si 0.67 11.21 14.89", "Ti 2.67 9.60 15.04", "Si 1.88 2.46 15.12", "Si 3.79 0.90 15.44", "Ti 2.72 4.94 15.62", "Si 4.75 3.42 15.80", "Si 3.73 7.50 16.06", "Ti 5.77 5.97 16.24", "Si 4.72 10.10 16.44", "Si 0.73 8.52 16.71", "Ti 5.84 1.39 16.88", "Si 1.76 11.10 17.09", "Si 0.81 3.90 17.32", "Ti 2.86 2.41 17.49", "Si 1.84 6.48 17.74", "Si 3.81 4.96 17.95", "Ti 2.78 9.02 18.15", "Si 4.82 7.51 18.35", "Si 3.92 0.34 18.56", "Ti 5.74 10.04 18.76", "Si 4.91 2.92 18.94", "Si 0.94 1.35 19.20", "Ti -0.09 5.46 19.43", "Si 1.95 3.96 19.58", "Si 0.82 7.97 19.89", "Ti 2.89 6.47 20.05", "Si 1.85 10.55 20.19", "Si 3.79 8.98 20.49", "Ti 2.99 1.87 20.59", "Si 4.99 0.31 20.79", "Si 3.92 4.42 21.07", "Ti 0.03 2.88 21.26", "Si 4.92 6.98 21.59", "Si 0.96 5.44 21.75", "Ti -0.11 9.51 21.91", "Si 1.97 8.00 22.18", "Si 1.04 0.75 22.21", "Ti 2.90 10.51 22.52", "Si 2.12 3.37 22.63", "Si 4.10 1.79 22.86", "Ti 2.94 5.92 23.23", "Si 4.91 4.38 23.38", "Si 3.88 8.52 23.95", "Ti -0.02 6.93 24.06", "Si 4.96 10.87 24.10", "Si 1.09 9.42 24.11", "Ti 0.20 2.29 24.20", "Si 2.31 0.93 24.28", "Si 1.01 4.67 24.60", "Ti 3.09 3.34 25.03"]}, "run_times": ["search for the boundary's low forms, on the learned potential NEP89 (in LAMMPS) and the learned potential PET-MAD, 4 runs: 1,291 to 1,773 s each on 16 vCPUs (AMD EPYC).", "r²SCAN relaxation of the bulk, in our DFT code (6 atoms): 95 s on 16 vCPUs (AMD EPYC).", "r²SCAN relaxation of one form of the boundary, with single points of it and of the perfect crystal, in our DFT code, 4 runs (120 atoms): 562 to 699 s each on 16 vCPUs (AMD EPYC, Intel Xeon).", "r²SCAN relaxation of one form of the boundary, with single points of it and of the perfect crystal, in our DFT code, 2 runs (240 atoms): 692 to 892 s each on 32 vCPUs (AMD EPYC).", "r²SCAN single points of the bicrystal and the perfect crystal, in our DFT code, 3 runs (120 to 240 atoms): 512 to 964 s each on 32 vCPUs (AMD EPYC).", "search for the weakest cut, on the learned potential PET-MAD, 2 runs (120 to 240 atoms): 241 to 376 s each on 16 vCPUs (AMD EPYC).", "r²SCAN relaxation and single point of the cleaved cell, in our DFT code, 2 runs (120 atoms): 1,345 to 1,400 s each on 32 vCPUs (AMD EPYC).", "search for the weakest cut, by annealing on broken bonds and then on the learned potential PET-MAD, 2 runs (120 to 240 atoms): 319 to 657 s each on 16 vCPUs (AMD EPYC, Intel Xeon).", "r²SCAN relaxation and single point of the cleaved cell, in our DFT code, 2 runs (72 to 120 atoms): 35 to 72 s each on one H100.", "PBEsol relaxation of the bulk, in our DFT code (6 atoms): 78 s on 16 vCPUs (AMD EPYC).", "PBEsol single points of the bicrystal and the perfect crystal, in our DFT code (120 atoms): 493 s on 16 vCPUs (AMD EPYC).", "PBEsol single point of the cleaved cell, in our DFT code (120 atoms): 26 s on one H100.", "RPBE relaxation of the bulk, in our DFT code (6 atoms): 65 s on 16 vCPUs (AMD EPYC).", "RPBE single points of the bicrystal and the perfect crystal, in our DFT code (120 atoms): 635 s on 16 vCPUs (AMD EPYC).", "RPBE single point of the cleaved cell, in our DFT code (120 atoms): 31 s on one H100.", "search for the perfect crystal's weakest flat cut, on the learned potential PET-MAD (72 atoms): 62 s on 8 vCPUs (Intel Xeon)."]}